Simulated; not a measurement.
{"series": "Adsorption of the hydrides of Si, P, S and Cl on bare bixbyite Y₂O₃(111)", "what_changes": "the element", "about": "These values are gathered from the members' own records, and the series may have further members that aren't given here. A pair of members is compared in the methods that have both. The methods disagree on it if two put it in opposite orders, each by more than any stated margin, and it's otherwise too close to tell if one is within that margin. Signs are counted likewise. A percentage is null where the mean size is within the margin. Agreement between methods doesn't show that they're right.", "quantities": [{"quantity": "adsorption energy, in eV", "methods_and_checks": ["Plane-wave PAW DFT, with one adsorbate in a periodic slab's cell. A learned potential proposed the poses, r²SCAN+rVV10 relaxed the best, and the other functionals took its lowest structure, which they relaxed again on metals and left as it was elsewhere, so another form may be lower in them. Each value is for the lowest structure found in which the adsorbate stays whole, counted from the clean slab and the free adsorbate, and is negative for binding. A member that reacted in every start, or in effect in its lowest structure, is missing. Reactions weren't searched for and no barrier was calculated, so a member with no remark on a lower product may be only metastable too. Members can also differ in their cell, as each one's coverage shows, and unlike surfaces in their slab's thickness and in how fully they're ended."], "members": [{"member": "SiH4", "note": "0.5 per nm²; Si bonded to the surface's O at 1.80 Å; its class is unchecked against measurements", "r²SCAN+rVV10": -0.82, "rev-vdW-DF2": -0.61, "RPBE-D3": -0.49, "HSE06-D3": -0.98, "ωB97M-V": -0.81}, {"member": "PH3", "note": "0.5 per nm²; P bonded to the surface's Y at 3.08 Å; its class is unchecked against measurements", "r²SCAN+rVV10": -0.65, "rev-vdW-DF2": -0.57, "RPBE-D3": -0.57, "HSE06-D3": -0.74, "ωB97M-V": -0.64}, {"member": "H2S", "note": "0.5 per nm²; hydrogen-bonded; the search also met a lower product of a reaction, at -2.72 eV in r²SCAN+rVV10; its class is unchecked against measurements", "r²SCAN+rVV10": -0.42, "rev-vdW-DF2": -0.35, "RPBE-D3": -0.39, "HSE06-D3": -0.5, "ωB97M-V": -0.36}, {"member": "HCl", "note": "0.5 per nm²; Cl bonded to the surface's Y at 3.26 Å; the search also met a lower product of a reaction, at -3.52 eV in r²SCAN+rVV10; its class is unchecked against measurements", "r²SCAN+rVV10": -0.44, "rev-vdW-DF2": -0.37, "RPBE-D3": -0.3, "HSE06-D3": -0.44, "ωB97M-V": -0.44}], "agreement": {"margin": 0.05, "all methods": {"on_each_member's_sign": {"agree": 4, "disagree": 0}, "on_each_pair's_order": {"agree": 4, "disagree": 2}}, "rev-vdW-DF2 against r²SCAN+rVV10": {"on_each_member's_sign": {"agree": 4, "disagree": 0}, "on_each_pair's_order": {"agree": 4, "disagree": 0, "too_close_to_tell": 2}, "mean_difference": 0.108, "mean_absolute_difference_as_percent_of_the_mean_size": 18.5, "mean_absolute_difference_in_changes_between_members_as_percent_of_their_mean_size": 30.5}, "RPBE-D3 against r²SCAN+rVV10": {"on_each_member's_sign": {"agree": 4, "disagree": 0}, "on_each_pair's_order": {"agree": 4, "disagree": 1, "too_close_to_tell": 1}, "mean_difference": 0.145, "mean_absolute_difference_as_percent_of_the_mean_size": 24.9, "mean_absolute_difference_in_changes_between_members_as_percent_of_their_mean_size": 68.1}, "HSE06-D3 against r²SCAN+rVV10": {"on_each_member's_sign": {"agree": 4, "disagree": 0}, "on_each_pair's_order": {"agree": 5, "disagree": 0, "too_close_to_tell": 1}, "mean_difference": -0.0825, "mean_absolute_difference_as_percent_of_the_mean_size": 14.2, "mean_absolute_difference_in_changes_between_members_as_percent_of_their_mean_size": 34.8}, "ωB97M-V against r²SCAN+rVV10": {"on_each_member's_sign": {"agree": 4, "disagree": 0}, "on_each_pair's_order": {"agree": 5, "disagree": 0, "too_close_to_tell": 1}, "mean_difference": 0.02, "mean_absolute_difference_as_percent_of_the_mean_size": 3.4, "mean_absolute_difference_in_changes_between_members_as_percent_of_their_mean_size": 12.8}}}]}